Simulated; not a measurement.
{"property": "segregation of a dopant, solute or vacancy to a planar fault", "host": "GaAs", "host_structure": "zinc-blende", "fault": "antiphase boundary on (1 1 0)", "guest": "Bi on a site of As, neutral", "series": ["Guests on sites of As at the antiphase boundary on (1 1 0) in zinc-blende GaAs"], "definition": "A segregation energy is that of the cell with the guest at a site, less that with it at the reference, 9.1 Å from the fault's middle. A negative one means that the fault binds the guest. The two elements change places across the boundary, so that as built like atoms bond, as many of each. As the clean fault relaxed, its two sides moved 0.3 Å sideways from the ideal structure's. The record is for this charge alone, which needn't be the stable one.", "method": "r²SCAN in VASP 6.6.1, with plane waves and PAW, in a fixed periodic cell of 216 sites, in which the faults lie 18 Å apart and the guest 11.3 Å from its images. The learned potential PET-MAD, which knows no charge, relaxed 20 starts, with the guest or its neighbours pushed off each site. r²SCAN relaxed every atom, from each ideal site, shaken and without symmetry. It took the PAW files As, Ga and Bi_d, and our own optimiser moved the atoms. Any Bader charges are critic2's, on VASP's grid, and any moments are within the PAW spheres. The plane waves had a cutoff of 350 eV, with Gaussian smearing of 0.01 eV, and energies are taken to zero width. The k-mesh was 2×2×1, shifted off Γ. Each final structure was run with and without spin, unless it had closed shells and a gap of over 0.4 eV, and the lower state kept. HSE06 and PBEsol repeated the main sites as single points on r²SCAN's structures, at 350 and 350 eV. The structures were scaled by 1.002 for PBEsol, which brings the pure host to that functional's own volume. HSE06 began from r²SCAN's spin, at the one k-point (¼, ¼, ¼) and with a coarser grid for the orbitals, and its energies add r²SCAN's change from those to its own mesh and grid. There is no spin–orbit coupling, and no vibration or temperature. Neighbours are listed out to 3.00 Å, or to 1.22 times the nearest one's distance if that is more. The clean fault's and the perfect crystal's values are from smaller cells, with their own meshes and cutoffs.", "known_errors": "No segregation energy has been checked against a measurement. Wider or longer cells moved ten guests' energies by 0.003 eV (3%) on average, and at most by 0.019. A search with about three times the starts, and harder shakes, changed one of 32 cases drawn at random by over 0.01 eV: an interstitial H, by 0.08. None of those guests had a lone pair. Any checks and tests that are quoted were made in another program, our DFT code, on like cells. On 33 cases in semiconductors, the two programs' segregation energies differed on average by 0.005 eV (2%) in r²SCAN and 0.004 (2%) in HSE06, and at most by 0.04 of 1.5 eV.", "doubts": ["Some of these results are doubtful; see the notes after them."], "segregation_energy_on_the_site_nearest_the_fault's_middle_eV": {"r2SCAN": -0.289, "HSE06": -0.272, "PBEsol": -0.237}, "agreement": "The methods agree on the sign. They span 0.052, or 20% of their mean size.", "sites": [{"height_ang": -1.05, "segregation_energy_eV": {"r2SCAN": -0.289, "HSE06": -0.272, "PBEsol": -0.237}, "r2SCAN": {"without_the_guest": {"neighbours_ang": "1 As at 2.452, 2 Ga at 2.480, 1 Ga at 2.487"}, "neighbours_ang": "2 Ga at 2.665, 1 Ga at 2.677, 1 As at 2.682", "move_off_the_site_ang": 0.06, "bader_charge_e": -0.1, "gap_on_a_mesh_that_misses_the_band_edges_eV": 1.33}}, {"height_ang": -3.04, "segregation_energy_eV": {"r2SCAN": 0.049, "HSE06": 0.051, "PBEsol": 0.047}, "r2SCAN": {"without_the_guest": {"neighbours_ang": "1 Ga at 2.446, 2 Ga at 2.452, 1 Ga at 2.460"}, "neighbours_ang": "3 Ga at 2.635, 1 Ga at 2.649", "move_off_the_site_ang": 0.02, "bader_charge_e": -0.3, "gap_on_a_mesh_that_misses_the_band_edges_eV": 1.32}}, {"height_ang": -5.02, "segregation_energy_eV": {"r2SCAN": -0.017}, "r2SCAN": {"without_the_guest": {"neighbours_ang": "2 Ga at 2.456, 2 Ga at 2.465"}, "neighbours_ang": "2 Ga at 2.636, 2 Ga at 2.652", "move_off_the_site_ang": 0.01, "bader_charge_e": -0.3, "gap_on_a_mesh_that_misses_the_band_edges_eV": 1.36}}, {"height_ang": -7.05, "segregation_energy_eV": {"r2SCAN": 0.05}, "r2SCAN": {"without_the_guest": {"neighbours_ang": "4 Ga at 2.453"}, "neighbours_ang": "4 Ga at 2.636", "move_off_the_site_ang": 0.01, "bader_charge_e": -0.3, "gap_on_a_mesh_that_misses_the_band_edges_eV": 1.35}}, {"height_ang": 9.05, "role": "the reference", "stands_at_eV": 0.0, "r2SCAN": {"without_the_guest": {"neighbours_ang": "2 Ga at 2.456, 2 Ga at 2.461"}, "neighbours_ang": "2 Ga at 2.635, 2 Ga at 2.647", "move_off_the_site_ang": 0.01, "bader_charge_e": -0.3, "gap_on_a_mesh_that_misses_the_band_edges_eV": 1.37}}], "relaxation_volume_at_the_reference_from_the_cell's_pressure_r2SCAN_ang3": 14.8, "clean_fault_r2SCAN": {"energy_mJ_per_m2": 497, "expansion_along_the_normal_ang": 0.044, "volume_for_each_site_ang3": 22.86}, "perfect_crystal_r2SCAN": {"space_group": "F-43m (216)", "unstrained_cell_to_which_the_indices_refer": {"a_ang": 5.672, "b_ang": 5.672, "c_ang": 5.672, "alpha": 90.0, "beta": 90.0, "gamma": 90.0}, "bulk_modulus_at_fixed_shape_and_sites_GPa": 74, "unstrained_gap_on_its_own_denser_mesh_eV": 0.98}, "structures_r2SCAN": {"about": "The atoms are those nearest the guest, in Å from it, with z along the fault's normal.", "cell_ang": [[0.0, 11.344, 0.0], [-12.032, 0.0, 0.0], [0.0, 0.0, 36.183]], "at_a_height_of_-1.05_ang": ["Bi 0.000 0.000 0.000", "Ga -2.178 -1.530 0.145", "Ga 2.178 -1.530 0.146", "Ga 0.000 1.686 -2.079", "As 0.000 1.387 2.296", "As -2.029 -2.728 -1.986", "As 2.029 -2.727 -1.986", "As 0.001 0.136 -3.985", "Ga -2.009 2.783 2.072", "Ga 2.009 2.784 2.072", "As -4.045 0.058 0.032", "As 4.046 0.058 0.032", "Ga -2.044 -2.957 2.066", "Ga 2.046 -2.957 2.067", "As -2.031 3.027 -1.986", "As 2.032 3.027 -1.986", "Ga 0.001 -0.202 4.167", "Ga 0.000 -4.111 -1.931"], "at_the_reference": ["Bi 0.000 0.000 0.000", "Ga -2.141 1.536 -0.001", "Ga 2.142 1.535 -0.002", "Ga 0.001 -1.520 2.168", "Ga 0.001 -1.520 -2.168", "As -4.035 0.003 0.000", "As 4.036 0.002 0.000", "As -2.029 -2.873 -2.034", "As -2.029 -2.873 2.033", "As 2.030 -2.872 2.033", "As 2.031 -2.872 -2.034", "As -2.032 2.881 2.029", "As 2.033 2.881 2.029", "As 2.032 2.881 -2.031", "As -2.032 2.882 -2.031", "As 0.001 0.004 -4.086", "As 0.001 0.003 4.086"]}, "notes_on_the_results": {"doubts": ["The two farthest sites differ by 0.050 eV, or 17% of the largest energy near the fault, so the reference is that uncertain."]}, "run_times": ["r²SCAN relaxation of the perfect crystal, in VASP (2 atoms): 119 s on 16 vCPUs (AMD EPYC).", "a search of a boundary's structures on the learned potential PET-MAD (36 atoms): 44 s on 16 vCPUs (AMD EPYC).", "r²SCAN relaxation of a fault, with single points of it and of the perfect crystal, in VASP (36 atoms): 2,932 s on 32 vCPUs (AMD EPYC).", "a search of a guest's sites and forms on the learned potential PET-MAD (216 atoms): 97 s on 16 vCPUs (AMD EPYC).", "r²SCAN runs of the wide cell without a guest, in VASP, 2 runs (216 atoms): 494 to 3,442 s each on 32 vCPUs (AMD EPYC, Intel Xeon).", "r²SCAN relaxation and single point of a guest at one site, in VASP, 5 runs (216 atoms): 2,030 to 3,295 s each on 32 vCPUs (AMD EPYC, Intel Xeon).", "HSE06 single points on r²SCAN's structures, in VASP, 3 runs (216 atoms): 2,565 to 2,926 s each on 32 vCPUs (AMD EPYC).", "PBEsol search for the perfect crystal's volume, in VASP (2 atoms): 22 s on 16 vCPUs (Intel Xeon).", "PBEsol single points on r²SCAN's structures, in VASP, 3 runs (216 atoms): 196 to 352 s each on 32 vCPUs (AMD EPYC, Intel Xeon)."]}